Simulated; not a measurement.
{"formula": "Pd3PtSi4", "space_group": "Pm", "property": "Bader charges", "method": {"name": "r²SCAN, with Bader's analysis of the density", "program": "our DFT code", "known_error": "In our tests on over 100 crystals, our DFT code's and VASP's mean charges of an element differed by 0.01 e in the median, and by about 0.3 e at most, in perchlorates, where our DFT code's match a calculation with all the electrons."}, "notes": ["Sites are numbered by element in the order of the structure's list, and are given only where an element's atoms differ by 0.05 e or more.", "A Bader charge is not an oxidation state: in a salt it's usually smaller, and in an alloy it also counts how the atoms share the space.", "Our own script averages the atoms' charges, and gives any maximum of the density on a bond between two like atoms of a non-metal or metalloid to those atoms.", "Electrons between the atoms, as in an electride, count as an atom's unless the density has a maximum there.", "The values leave out spin–orbit coupling."], "structure": {"cell": {"a": 5.577, "b": 3.506, "c": 6.076, "beta": 90.03}, "sites": [["Pd", "1a", 0, 0, 0], ["Pd", "1a", 0.4991, 0, 0.8883], ["Pd", "1b", 0.0018, 0.5, 0.3818], ["Pt", "1b", 0.5015, 0.5, 0.5015], ["Si", "1a", 0.3253, 0, 0.2703], ["Si", "1a", 0.8201, 0, 0.6168], ["Si", "1b", 0.1769, 0.5, 0.7669], ["Si", "1b", 0.6782, 0.5, 0.1178]], "relaxed_in": "r²SCAN", "starting_structure": "a guess, made by putting other elements into another crystal's structure, and relaxing or resizing it with learned potentials"}, "values": {"mean_charges_e": {"Pd": -0.6, "Pt": -1.23, "Si": 0.76}, "charges_of_unlike_sites_e": {"Si1": 0.86, "Si2": 0.7, "Si3": 0.73, "Si4": 0.74}, "mean_basin_volumes_Å3": {"Pd": 16.7, "Pt": 20.0, "Si": 12.1}}, "ground_state": {"method": "r²SCAN", "program": "our DFT code", "energy_above_hull_meV_per_atom": 2, "magnetic_order": "none"}, "run_times": {"this_property": ["Our DFT code, r²SCAN single point with Bader charges (8 atoms, 672 k-points): 19 s on 16 vCPUs (AMD EPYC)."]}}